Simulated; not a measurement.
{"series": "Adsorption of the fluorocarbons on amorphous Al₂O₃ with 7.2 F per nm²", "what_changes": "the carbon frame", "about": "These values are gathered from the members' own records, and the series may have further members that aren't given here. A pair of members is compared in the methods that have both. The methods disagree on it if two put it in opposite orders, each by more than any stated margin, and it's otherwise too close to tell if one is within that margin. Signs are counted likewise. A percentage is null where the mean size is within the margin. Agreement between methods doesn't show that they're right.", "quantities": [{"quantity": "adsorption energy, in eV", "methods_and_checks": ["Plane-wave PAW DFT, with one adsorbate in a periodic slab's cell. A learned potential proposed the poses, r²SCAN+rVV10 relaxed the best, and the other functionals took its lowest structure, which they relaxed again on metals and left as it was elsewhere, so another form may be lower in them. Each value is for the lowest structure found in which the adsorbate stays whole, counted from the clean slab and the free adsorbate, and is negative for binding. A member that reacted in every start, or in effect in its lowest structure, is missing. Reactions weren't searched for and no barrier was calculated, so a member with no remark on a lower product may be only metastable too. Members can also differ in their cell, as each one's coverage shows, and unlike surfaces in their slab's thickness and in how fully they're ended."], "members": [{"member": "CF4", "note": "0.9 per nm²; F partly bonded to the surface's Al at 2.22 Å; counted from a metastable form of the clean slab; its class is unchecked against measurements", "r²SCAN+rVV10": -0.42, "rev-vdW-DF2": -0.27, "RPBE-D3": -0.17, "HSE06-D3": -0.27, "ωB97M-V": -0.39}, {"member": "C4F6", "note": "0.9 per nm²; F bonded to the surface's Al at 2.03 Å; counted from a metastable form of the clean slab; its class is unchecked against measurements", "r²SCAN+rVV10": -0.96, "rev-vdW-DF2": -0.71, "RPBE-D3": -0.57, "HSE06-D3": -0.77, "ωB97M-V": -0.92}, {"member": "C4F8", "note": "0.9 per nm²; F partly bonded to the surface's Al at 2.21 Å; counted from a metastable form of the clean slab; its class is unchecked against measurements", "r²SCAN+rVV10": -0.6, "rev-vdW-DF2": -0.4, "RPBE-D3": -0.28, "HSE06-D3": -0.43, "ωB97M-V": -0.58}], "agreement": {"margin": 0.05, "all methods": {"on_each_member's_sign": {"agree": 3, "disagree": 0}, "on_each_pair's_order": {"agree": 3, "disagree": 0}}, "rev-vdW-DF2 against r²SCAN+rVV10": {"on_each_member's_sign": {"agree": 3, "disagree": 0}, "on_each_pair's_order": {"agree": 3, "disagree": 0}, "mean_difference": 0.2, "mean_absolute_difference_as_percent_of_the_mean_size": 30.3, "mean_absolute_difference_in_changes_between_members_as_percent_of_their_mean_size": 18.5}, "RPBE-D3 against r²SCAN+rVV10": {"on_each_member's_sign": {"agree": 3, "disagree": 0}, "on_each_pair's_order": {"agree": 3, "disagree": 0}, "mean_difference": 0.32, "mean_absolute_difference_as_percent_of_the_mean_size": 48.5, "mean_absolute_difference_in_changes_between_members_as_percent_of_their_mean_size": 25.9}, "HSE06-D3 against r²SCAN+rVV10": {"on_each_member's_sign": {"agree": 3, "disagree": 0}, "on_each_pair's_order": {"agree": 3, "disagree": 0}, "mean_difference": 0.17, "mean_absolute_difference_as_percent_of_the_mean_size": 25.8, "mean_absolute_difference_in_changes_between_members_as_percent_of_their_mean_size": 7.4}, "ωB97M-V against r²SCAN+rVV10": {"on_each_member's_sign": {"agree": 3, "disagree": 0}, "on_each_pair's_order": {"agree": 3, "disagree": 0}, "mean_difference": 0.03, "mean_absolute_difference_as_percent_of_the_mean_size": 4.5, "mean_absolute_difference_in_changes_between_members_as_percent_of_their_mean_size": 3.7}}}]}